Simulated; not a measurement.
{"material": "Fm-3m Ir(111) on Fm-3m CaO(100)", "family": "metals on semiconductors and insulators", "design": {"substrate": "CaO", "film": "Ir", "fit": 1}, "method": "One abrupt interface between two stoichiometric slabs in vacuum, at 0 K, with the film strained to the substrate. Indices are on the axes of each space group's standard setting. Each crystal was relaxed beforehand in r²SCAN+rVV10 in VASP. The learned potential PET-MAD ranked its faces and endings, and with D3 chose the arrangement, and but for magnetic metals and some other magnets set the film's thinning and inner displacements and each slab's far face, which DFT holds as they are. r²SCAN+rVV10 in our DFT code (PAW, 480 eV, dipole correction) relaxed up to 6 Å on each side of the interface, and the same atoms of each slab alone, for up to three pairs of endings. The values are those of the pair with the highest work of separation less the cost of its two cuts, which is the potential's less what the bare slabs gain in DFT. Band edges are those of the unstrained bulk crystals in HSE06, plus any spin–orbit shift from r²SCAN in VASP, lined up by the atoms' potentials in each slab's middle, and followed to the interface along any field there.", "check_against_measurements": {"summary": "The barriers were compared with published measurements on 249 pairs, whatever face was measured and with a pair's two barriers related by its measured gap, and were 0.45 eV off for electrons and 0.53 for holes (root mean square), with the largest misses on wide gaps. Their differences between two substrates under one metal beat predicting none, though for electrons only narrowly without the gaps of over 5 eV, but those between two metals on one substrate didn't: they were 0.44 eV off against 0.38, though 70% of those measured at 0.2 eV or more had the right sign. The works were compared with those of 62 pairs, mostly from liquid drops on ceramics or glass and then raised by 28% (the median by which the solid metals' calculated surface energies exceed their liquids' measured surface tensions), and were 0.76 J/m² too high on average, most of all on nitrides, SiC and diamond, and their differences were worse than predicting none (1.04 against 0.54 J/m²). The dipole is unchecked. Where two metals' barriers were calculated to differ by 0.65 eV or more, the measured difference was typically a third of that, so a ranking of metals is the calculation's, and may not hold in real contacts. The 25 electron barriers that were calculated at 0.6 eV or less, with 1.5 eV or more for holes, were 0.5 eV too low on average. About a fifth of the library was added after this comparison: most of its magnets, ordered alloys and semimetals, every crystal of over 24 atoms, and those with Pr, Nd or a noble gas. Eleven electron barriers with those metals, seven of them Cr's, were then 0.77 eV off, or 0.43 without Cr on BN, which was 2.2 eV too low. Three more were stopped unfinished.", "properties": {"electron barrier": {"bar": "missed, with an error in a change of substrate of 0.63 eV, against a bar of 0.40 and 1.31 for predicting no change", "least_change_taken_as_resolved": "0.65 eV"}, "hole barrier": {"bar": "missed, with an error in a change of substrate of 0.80 eV, against a bar of 0.40 and 1.71 for predicting no change", "least_change_taken_as_resolved": "0.8 eV"}}, "failed": {"a barrier's change between two metals on one substrate": "an error of 0.44 eV, against a bar of 0.40 and 0.38 for predicting no change", "work of separation": "an error in a change of 1.04 J/m², against a bar of 0.45 and 0.54 for predicting no change"}}, "known_limit": "Against measurements of liquid metals on crystals with a gap, this method's works of separation did worse than predicting no change. They are those of ideal, clean faces, and can be many times the measured ones, above all on diamond, SiC and nitrides. Our DFT code often warns that a k-mesh, which is shifted off Γ, lacks the crystal's symmetry. For 107 bulk crystals with that warning, the HSE06 gaps were within 0.1 eV of VASP's. Its effect on the slabs is untested.", "warnings": ["Nothing tests how far the two crystals would react in time, or whether this interface could be grown. Other faces, endings or oxygen contents can give very different values."], "substrate": {"formula": "CaO", "space_group": "Fm-3m", "lattice_lengths_A": [4.793, 4.793, 4.793], "face": "(100)", "cells_in_the_ending": 1, "outer_planes_before_relaxing": "CaO, CaO at 2.4 Å", "on_the_relaxed_bare_face": "each element's outermost atom lies at a depth of 0.0 Å for Ca and 0.0 Å for O", "hse06_gap_eV": 5.31, "r2scan_rvv10_gap_without_spin_orbit_coupling_eV": 4.16, "spin_orbit_coupling_included": false, "bare_ionisation_energy_eV": 5.2, "bare_electron_affinity_eV": -0.12}, "film": {"formula": "Ir", "space_group": "Fm-3m", "lattice_lengths_A": [3.833, 3.833, 3.833], "face": "(111)", "cells_in_the_ending": 1, "outer_planes_before_relaxing": "Ir, Ir at 2.2 Å", "note": "The lattice lengths are the unstrained crystal's, and the bare levels the strained film's.", "bare_work_function_eV": 5.62}, "fit": "9 cells of Ir(111) on 5 of CaO(100), with [1-21] along [001], in 57.4 Å² and 134 atoms; the film is strained by +2.1% and −1.7% in the plane and +0.0% along its normal", "values": {"electron_barrier_eV": 2.81, "hole_barrier_eV": 2.5, "work_of_separation_J_per_m2": 1.1, "shortest_distance_across_A": 2.32, "interface_dipole_eV": 2.93}, "standard_errors": {}, "definitions": {"electron_barrier_eV": "The substrate's conduction edge less the Fermi level.", "hole_barrier_eV": "The Fermi level less the substrate's valence edge.", "work_of_separation_J_per_m2": "The energy to part the interface into two relaxed slabs, with the film still strained.", "shortest_distance_across_A": "The shortest distance between an atom of the substrate and one of the film.", "interface_dipole_eV": "How far joining raises the film's levels against the substrate's, from where a common vacuum level puts them."}, "search": ["the learned potential PET-MAD, with D3's dispersion, relaxed 32 placings, and has a work of separation of 1.27 J/m² for this one", "CaO ends, before relaxing and in one cell of its face, in CaO, CaO at 2.4 Å"], "other_endings": [], "bonding": "shortest distance across 2.32 Å (Ir–O, the film's atom first); contacts within 1.17 times their covalent radii and 0.7 Å of both atoms' shortest: Ir–O 3.5 per nm² at 2.32–2.33 Å, Ir–Ca 12.2 per nm² at 2.82–3.16 Å", "structure": {"cell_A": [[3.389, 3.389, 0.0], [-10.168, 6.778, 0.0], [0.0, 0.0, 44.8]], "symbols": "Ca O Ca O Ca O Ca O Ca O Ca O Ca O Ca O Ca O Ca O Ca O Ca O Ca O Ca O Ca O Ca O Ca O Ca O Ca O Ca O Ca O Ca O Ca O Ca O Ca O Ca O Ca O Ca O Ca O Ca O Ca O Ca O Ca O Ca O Ca O Ca O Ca O Ca O Ca O Ca O Ir Ir Ir Ir Ir Ir Ir Ir Ir Ir Ir Ir Ir Ir Ir Ir Ir Ir Ir Ir Ir Ir Ir Ir Ir Ir Ir Ir Ir Ir Ir Ir Ir Ir Ir Ir Ir Ir Ir Ir Ir Ir Ir Ir Ir Ir Ir Ir Ir Ir Ir Ir Ir Ir", "substrate_atoms": 80, "positions_from_the_learned_potential_A": [[-5.08, 8.47, 7.16], [-6.78, 6.78, 7.19], [-6.78, 6.78, 9.53], [-5.08, 8.47, 9.54], [-5.08, 8.47, 11.92], [-6.78, 6.78, 11.92], [-6.78, 6.78, 14.31], [-5.08, 8.47, 14.31], [-5.08, 8.47, 16.71], [-6.78, 6.78, 16.71], [-6.78, 6.78, 19.11], [-5.08, 8.47, 19.11], [-5.09, 8.48, 21.51], [-6.78, 6.78, 21.49], [-6.79, 6.8, 23.93], [-5.12, 8.5, 24.07], [-1.69, 5.08, 7.16], [-3.39, 3.39, 7.19], [-3.39, 3.39, 9.53], [-1.7, 5.08, 9.54], [-1.69, 5.08, 11.92], [-3.39, 3.39, 11.92], [-3.39, 3.39, 14.31], [-1.69, 5.08, 14.31], [-1.69, 5.08, 16.71], [-3.39, 3.39, 16.71], [-3.39, 3.39, 19.11], [-1.69, 5.08, 19.11], [-1.69, 5.08, 21.51], [-3.39, 3.39, 21.49], [-3.37, 3.37, 23.93], [-1.67, 5.05, 24.08], [-5.08, 5.08, 7.16], [-3.39, 6.78, 7.19], [-3.39, 6.78, 9.53], [-5.08, 5.08, 9.54], [-5.08, 5.08, 11.92], [-3.39, 6.78, 11.92], [-3.39, 6.78, 14.31], [-5.08, 5.08, 14.31], [-5.08, 5.08, 16.71], [-3.39, 6.78, 16.71], [-3.39, 6.78, 19.11], [-5.08, 5.08, 19.11], [-5.08, 5.09, 21.5], [-3.39, 6.78, 21.51], [-3.39, 6.78, 23.94], [-5.08, 5.09, 23.73], [-8.47, 8.47, 7.16], [-6.78, 10.16, 7.19], [-6.78, 10.17, 9.53], [1.69, 1.69, 9.54], [1.69, 1.69, 11.92], [-10.17, 6.78, 11.92], [3.39, 3.39, 14.31], [1.69, 1.69, 14.31], [1.69, 1.69, 16.71], [-10.17, 6.78, 16.71], [3.39, 3.39, 19.11], [1.69, 1.69, 19.11], [-8.47, 8.47, 21.47], [-6.75, 10.14, 21.47], [-0.04, 0.04, 23.89], [-8.45, 8.46, 23.71], [-1.69, 1.69, 7.16], [-0.0, 3.39, 7.19], [0.0, 3.39, 9.53], [-1.7, 1.69, 9.54], [-1.69, 1.69, 11.92], [0.0, 3.39, 11.92], [0.0, 3.39, 14.31], [-1.69, 1.69, 14.31], [-1.69, 1.69, 16.71], [0.0, 3.39, 16.71], [-0.0, 3.39, 19.11], [-1.69, 1.69, 19.11], [-1.69, 1.7, 21.48], [-0.03, 3.42, 21.47], [0.04, 3.35, 23.89], [-1.71, 1.72, 23.72], [1.82, 2.56, 37.64], [-6.83, 8.97, 35.48], [-7.94, 7.86, 33.29], [1.86, 2.59, 31.05], [-6.78, 8.99, 28.84], [-7.94, 7.91, 26.66], [-0.06, 4.44, 37.64], [1.46, 4.08, 35.48], [0.34, 2.96, 33.29], [-0.04, 4.48, 31.05], [1.48, 4.11, 28.9], [0.38, 3.01, 26.77], [-0.81, 1.8, 37.64], [0.71, 1.44, 35.48], [-0.41, 0.33, 33.29], [-0.78, 1.84, 31.05], [0.74, 1.46, 28.9], [-0.35, 0.36, 26.77], [-1.94, 6.32, 37.64], [-3.81, 2.57, 35.48], [-1.54, 4.84, 33.29], [-1.9, 6.35, 31.05], [-3.79, 2.58, 28.78], [-1.52, 4.92, 26.29], [-2.7, 3.69, 37.64], [-1.18, 3.32, 35.48], [-2.3, 2.21, 33.29], [-2.66, 3.72, 31.05], [-1.16, 3.37, 28.83], [-2.24, 2.21, 26.65], [-7.21, 4.82, 37.64], [-5.7, 4.45, 35.48], [-3.43, 6.73, 33.29], [-7.19, 4.86, 31.05], [-5.66, 4.48, 28.91], [-3.36, 6.78, 26.78], [-4.58, 5.57, 37.64], [-3.06, 5.21, 35.48], [-4.18, 4.09, 33.29], [-4.54, 5.6, 31.05], [-3.02, 5.22, 28.87], [-4.15, 4.15, 26.72], [-9.1, 6.7, 37.64], [-7.58, 6.34, 35.48], [-5.31, 8.61, 33.29], [-9.06, 6.72, 31.05], [-7.56, 6.36, 28.78], [-5.23, 8.63, 26.29], [-6.46, 7.45, 37.64], [-4.94, 7.09, 35.48], [-6.06, 5.97, 33.29], [-6.43, 7.49, 31.05], [-4.93, 7.13, 28.87], [-6.0, 6.0, 26.72]], "relaxed_positions_A": [[-5.08, 8.47, 7.16], [-6.78, 6.78, 7.19], [-6.78, 6.78, 9.53], [-5.08, 8.47, 9.54], [-5.08, 8.47, 11.92], [-6.78, 6.78, 11.92], [-6.78, 6.78, 14.31], [-5.08, 8.47, 14.31], [-5.08, 8.47, 16.71], [-6.78, 6.78, 16.71], [-6.78, 6.78, 19.11], [-5.08, 8.47, 19.11], [-5.09, 8.47, 21.5], [-6.78, 6.78, 21.5], [-6.78, 6.78, 23.91], [-5.11, 8.5, 24.08], [-1.69, 5.08, 7.16], [-3.39, 3.39, 7.19], [-3.39, 3.39, 9.53], [-1.7, 5.08, 9.54], [-1.69, 5.08, 11.92], [-3.39, 3.39, 11.92], [-3.39, 3.39, 14.31], [-1.69, 5.08, 14.31], [-1.69, 5.08, 16.71], [-3.39, 3.39, 16.71], [-3.39, 3.39, 19.11], [-1.69, 5.08, 19.11], [-1.69, 5.08, 21.5], [-3.39, 3.39, 21.5], [-3.39, 3.38, 23.91], [-1.66, 5.05, 24.08], [-5.08, 5.08, 7.16], [-3.39, 6.78, 7.19], [-3.39, 6.78, 9.53], [-5.08, 5.08, 9.54], [-5.08, 5.08, 11.92], [-3.39, 6.78, 11.92], [-3.39, 6.78, 14.31], [-5.08, 5.08, 14.31], [-5.08, 5.08, 16.71], [-3.39, 6.78, 16.71], [-3.39, 6.78, 19.11], [-5.08, 5.08, 19.11], [-5.08, 5.08, 21.49], [-3.39, 6.78, 21.51], [-3.39, 6.78, 23.92], [-5.08, 5.09, 23.73], [-8.47, 8.47, 7.16], [-6.78, 10.16, 7.19], [-6.78, 10.17, 9.53], [1.69, 1.69, 9.54], [1.69, 1.69, 11.92], [-10.17, 6.78, 11.92], [3.39, 3.39, 14.31], [1.69, 1.69, 14.31], [1.69, 1.69, 16.71], [-10.17, 6.78, 16.71], [3.39, 3.39, 19.11], [1.69, 1.69, 19.11], [-8.47, 8.47, 21.48], [-6.76, 10.15, 21.49], [-0.03, 0.02, 23.89], [-8.44, 8.44, 23.76], [-1.69, 1.69, 7.16], [-0.0, 3.39, 7.19], [0.0, 3.39, 9.53], [-1.7, 1.69, 9.54], [-1.69, 1.69, 11.92], [0.0, 3.39, 11.92], [0.0, 3.39, 14.31], [-1.69, 1.69, 14.31], [-1.69, 1.69, 16.71], [0.0, 3.39, 16.71], [0.0, 3.39, 19.11], [-1.69, 1.69, 19.11], [-1.7, 1.7, 21.48], [-0.02, 3.41, 21.49], [0.02, 3.36, 23.89], [-1.73, 1.73, 23.76], [1.83, 2.55, 37.59], [-6.82, 8.97, 35.44], [-7.94, 7.86, 33.24], [1.86, 2.6, 31.02], [-6.77, 9.0, 28.79], [-7.93, 7.91, 26.61], [-0.06, 4.44, 37.59], [1.46, 4.08, 35.44], [0.34, 2.96, 33.24], [-0.03, 4.49, 31.01], [1.49, 4.11, 28.85], [0.39, 3.0, 26.72], [-0.81, 1.8, 37.59], [0.71, 1.44, 35.44], [-0.41, 0.32, 33.24], [-0.78, 1.85, 31.02], [0.74, 1.48, 28.86], [-0.36, 0.37, 26.72], [-1.94, 6.32, 37.59], [-3.81, 2.57, 35.44], [-1.54, 4.84, 33.24], [-1.91, 6.36, 31.01], [-3.77, 2.6, 28.76], [-1.52, 4.9, 26.4], [-2.69, 3.68, 37.59], [-1.17, 3.32, 35.44], [-2.29, 2.21, 33.24], [-2.66, 3.72, 31.01], [-1.15, 3.38, 28.79], [-2.23, 2.21, 26.6], [-7.21, 4.81, 37.59], [-5.69, 4.45, 35.44], [-3.42, 6.73, 33.24], [-7.18, 4.86, 31.01], [-5.66, 4.49, 28.87], [-3.38, 6.77, 26.74], [-4.58, 5.57, 37.59], [-3.06, 5.21, 35.44], [-4.18, 4.09, 33.24], [-4.54, 5.61, 31.02], [-3.01, 5.23, 28.82], [-4.16, 4.14, 26.68], [-9.1, 6.7, 37.59], [-7.58, 6.34, 35.44], [-5.31, 8.61, 33.24], [-9.06, 6.74, 31.01], [-7.55, 6.37, 28.76], [-5.25, 8.63, 26.4], [-6.46, 7.45, 37.59], [-4.94, 7.09, 35.44], [-6.06, 5.97, 33.24], [-6.43, 7.49, 31.01], [-4.91, 7.14, 28.82], [-6.0, 5.99, 26.68]], "largest_force_eV_per_A": 0.079}, "run_times": ["structure search with the learned potential PET-MAD and D3 (134 atoms): 190 s on 16 vCPUs (AMD EPYC).", "r²SCAN+rVV10 potentials and edges of a bulk crystal in our DFT code (2 atoms): 4 s on 16 vCPUs (AMD EPYC).", "HSE06 band edges of a bulk crystal in our DFT code (2 atoms): 9 s on 16 vCPUs (AMD EPYC).", "r²SCAN+rVV10 relaxation of a slab in our DFT code, 3 runs (54 to 134 atoms): 62 to 972 s each on 16 vCPUs (AMD EPYC).", "r²SCAN+rVV10 single point of a slab in our DFT code (134 atoms): 1,046 s on 60 vCPUs (Intel Xeon).", "r²SCAN+rVV10 single point of a slab in our DFT code, 2 runs (54 to 80 atoms): 87 to 164 s each on 16 vCPUs (AMD EPYC, Intel Xeon)."]}